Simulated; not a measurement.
{"property": "segregation of a dopant, solute or vacancy to a planar fault", "host": "ZrN", "host_structure": "rock-salt", "fault": "coherent twin boundary through the cations on (1 1 1)", "guest": "O on a site of N", "series": ["Guests on sites of N at the coherent twin boundary through the cations on (1 1 1) in rock-salt ZrN"], "definition": "A segregation energy is that of the cell with the guest at a site, less that with it at the reference, 9.3 Å from the fault's middle. A negative one means that the fault binds the guest. The crystal is mirrored across the boundary.", "method": "r²SCAN, with plane waves and PAW, in a fixed periodic cell of 252 sites, in which the faults lie 19 Å apart and the guest 9.7 Å from its images. The learned potential PET-MAD, which knows no charge, relaxed 12 starts, with the guest or its neighbours pushed off each site. r²SCAN relaxed every atom, from each ideal site, keeping each start's symmetry. The plane waves faded out smoothly about a cutoff of 540 eV, with Gaussian smearing of 0.2 eV, and energies are taken to zero width. It was relaxed on 3×3×1 k-points, and its energy is on 8×8×2. The DFT code's search for lower electronic states ran on each final structure, on the coarser mesh, and included magnetic ones. PBEsol and RPBE repeated the main sites as single points on r²SCAN's structures, at 510 and 510 eV. The structures were scaled by 0.993 for PBEsol and 1.007 for RPBE, which brings the pure host to that functional's own volume. There is no spin–orbit coupling, and no vibration or temperature. Neighbours are listed out to 2.80 Å, or to 1.22 times the nearest one's distance if that is more.", "known_errors": "These segregation energies haven't been checked against measurements. Wider or longer cells, or denser k-meshes, moved the energies of ten substitutional solutes in nonmagnetic elemental metals by 0.005 eV (5%) on average, and at most by 0.02. Larger cells weren't tried in compounds. A search with three times the starts and no symmetry changed one of 13 cases drawn at random, none of them an interstitial, by over 0.01 eV. That was Ni in TiN, by 0.06, which can leave its site in several directions. A metal's expansion is an estimate, corrected by the finer mesh's stress and a guessed stiffness, and can differ by 0.05 Å from its relaxed structure's.", "doubts": ["Some of these results are doubtful; see the notes after them."], "segregation_energy_on_the_site_nearest_the_fault's_middle_eV": {"r2SCAN": -0.036, "PBEsol": -0.044, "RPBE": -0.022}, "agreement": "The methods agree on the sign. They span 0.022, or 65% of their mean size.", "sites": [{"height_ang": -1.4, "segregation_energy_eV": {"r2SCAN": -0.036, "PBEsol": -0.044, "RPBE": -0.022}, "r2SCAN": {"without_the_guest": {"neighbours_ang": "3 Zr at 2.266, 3 Zr at 2.339", "bader_charge_e": -1.92}, "neighbours_ang": "3 Zr at 2.332, 3 Zr at 2.386, 1 N at 2.790", "move_off_the_site_ang": 0.02, "bader_charge_e": -1.5, "segregation_on_the_coarser_mesh_eV": -0.063}}, {"height_ang": -3.99, "segregation_energy_eV": {"r2SCAN": 0.026, "PBEsol": 0.04, "RPBE": 0.022}, "r2SCAN": {"without_the_guest": {"neighbours_ang": "3 Zr at 2.285, 3 Zr at 2.311", "bader_charge_e": -1.97}, "neighbours_ang": "3 Zr at 2.369, 3 Zr at 2.400", "move_off_the_site_ang": 0.0, "bader_charge_e": -1.52, "segregation_on_the_coarser_mesh_eV": -0.019}}, {"height_ang": -6.66, "segregation_energy_eV": {"r2SCAN": 0.092}, "r2SCAN": {"without_the_guest": {"neighbours_ang": "6 Zr at 2.288", "bader_charge_e": -1.98}, "neighbours_ang": "3 Zr at 2.364, 3 Zr at 2.372", "move_off_the_site_ang": 0.01, "bader_charge_e": -1.53, "segregation_on_the_coarser_mesh_eV": 0.044}}, {"height_ang": -9.3, "role": "the reference", "stands_at_eV": 0.0, "r2SCAN": {"without_the_guest": {"neighbours_ang": "6 Zr at 2.297", "bader_charge_e": -1.98}, "neighbours_ang": "6 Zr at 2.376", "move_off_the_site_ang": 0.0, "bader_charge_e": -1.52}}], "change_in_the_fault's_energy_for_each_percent_of_those_sites_mJ_per_m2": {"about": "It's an estimate for dilute guests spread at random, with no segregation. One part sums the energies on the 4 atomic planes of N nearest the fault, and is uncertain by about 6.5, from the reference alone. The other is from the fault's own stress, as each per cent changes the lattice by +0.005%, taken as alike along all axes.", "r2SCAN": -0.1, "its_parts": {"from_the_sites": -0.3, "from_the_lattice": 0.3}}, "relaxation_volume_at_the_reference_from_the_cell's_pressure_r2SCAN_ang3": 0.4, "clean_fault_r2SCAN": {"energy_mJ_per_m2": 43.8, "expansion_along_the_normal_ang": 0.08, "volume_for_each_site_ang3": 12.1}, "perfect_crystal_r2SCAN": {"space_group": "Fm-3m (225)", "unstrained_cell_to_which_the_indices_refer": {"a_ang": 4.586, "b_ang": 4.586, "c_ang": 4.586, "alpha": 90.0, "beta": 90.0, "gamma": 90.0}, "bulk_modulus_at_fixed_shape_and_sites_GPa": 262}, "structures_r2SCAN": {"about": "The atoms are those nearest the guest, in Å from it, with z along the fault's normal.", "cell_ang": [[9.729, 0.0, 0.0], [-4.864, 8.425, 0.0], [0.0, 0.0, 37.212]], "at_a_height_of_-1.4_ang": ["O 0.000 0.000 0.000", "Zr 1.668 -0.963 -1.315", "Zr 0.000 1.926 -1.315", "Zr -1.668 -0.963 -1.315", "Zr 1.641 0.947 1.450", "Zr 0.000 -1.895 1.450", "Zr -1.641 0.947 1.450", "N 0.000 0.000 2.790", "N 1.622 0.937 -2.566", "N 0.000 -1.873 -2.566", "N -1.622 0.937 -2.566", "N 1.615 2.795 0.024", "N -1.613 -2.797 0.024", "N 3.228 0.001 0.024", "N 1.613 -2.797 0.024", "N -3.228 0.001 0.024", "N -1.615 2.795 0.024", "Zr 0.000 0.000 -3.914", "Zr 3.238 1.870 -1.261", "Zr 0.000 -3.739 -1.261", "Zr -3.238 1.870 -1.261", "Zr 3.238 -1.869 1.420", "Zr 0.000 3.739 1.420", "Zr -3.238 -1.869 1.420"], "at_the_reference": ["O 0.000 0.000 0.000", "Zr 1.676 0.968 1.378", "Zr 0.000 -1.936 1.378", "Zr 1.676 -0.968 -1.378", "Zr -1.676 0.968 1.378", "Zr 0.000 1.936 -1.378", "Zr -1.676 -0.968 -1.378", "N 1.609 2.787 0.000", "N -1.609 -2.787 0.000", "N 3.218 0.000 0.000", "N 1.609 -2.787 0.000", "N -3.218 0.000 0.000", "N -1.609 2.787 0.000", "N 1.615 0.933 -2.626", "N 1.615 -0.933 2.626", "N 0.000 -1.865 -2.626", "N 0.000 1.865 2.626", "N -1.615 0.933 -2.626", "N -1.615 -0.933 2.626", "Zr 0.000 0.000 3.957", "Zr 0.000 0.000 -3.957", "Zr 3.244 1.873 -1.330", "Zr 0.000 -3.745 -1.330", "Zr -3.244 1.873 -1.330", "Zr 3.244 -1.873 1.330", "Zr 0.000 3.745 1.330", "Zr -3.244 -1.873 1.330"]}, "notes_on_the_results": {"doubts": ["The two farthest sites differ by 0.092 eV, or 256% of the largest energy near the fault, so the reference is that uncertain."]}, "run_times": ["r²SCAN relaxation of the perfect crystal, in the DFT code (2 atoms): 22 s on 8 vCPUs (AMD EPYC).", "a search of a boundary's structures on the learned potential PET-MAD (28 atoms): 44 s on 16 vCPUs (Intel Xeon).", "r²SCAN relaxation of a fault, with single points of it and of the perfect crystal, in the DFT code (28 atoms): 509 s on 16 vCPUs (AMD EPYC).", "a search of a guest's sites and forms on the learned potential PET-MAD (252 atoms): 58 s on 16 vCPUs (Intel Xeon).", "r²SCAN runs of the wide cell without a guest, in the DFT code, 2 runs (252 atoms): 240 to 936 s each on 16 vCPUs (AMD EPYC).", "r²SCAN relaxation and single point of a guest at one site, in the DFT code, 4 runs (252 atoms): 1,059 to 2,055 s each on 32 vCPUs (AMD EPYC, Intel Xeon).", "PBEsol search for the perfect crystal's volume, in the DFT code (2 atoms): 23 s on 8 vCPUs (Intel Xeon).", "PBEsol single points on r²SCAN's structures, in the DFT code (252 atoms): 1,365 s on 16 vCPUs (AMD EPYC 9755).", "PBEsol single points on r²SCAN's structures, in the DFT code, 2 runs (252 atoms): 34 to 47 s each on one H100.", "RPBE search for the perfect crystal's volume, in the DFT code (2 atoms): 23 s on 8 vCPUs (Intel Xeon).", "RPBE single points on r²SCAN's structures, in the DFT code, 3 runs (252 atoms): 1,929 to 2,762 s each on 16 vCPUs (Intel Xeon)."]}